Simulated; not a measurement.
{"property": "how strain changes a point defect's energies", "host": "hexagonal La2O3", "formula": "La2O3", "defect": "Al on a site of La paired with Zr on a site of La", "symbol": "Al_La–Zr_La", "method": "Plane-wave PAW DFT, in a supercell of 120 sites with one k-point away from Γ, Gaussian smearing of 0.01 eV and no symmetry, at 0 K and without vibrations, dispersion or spin–orbit coupling. Each charge starts from its own lowest site, structure and spin, which a search of many sites, rebonded shapes and random moves had found in r²SCAN and HSE06, without strain and with an older build. HSE06 relaxed the atoms to 0.005 eV/Å without strain, and to 0.01 at each strain of the series. DD-r²SCAN and r²SCAN each moved the atoms again, without strain. Each method has its own lattice and elastic constants, and its cutoff's middle is 510 eV in HSE06, 570 eV in DD-r²SCAN and 570 eV in r²SCAN. DD-r²SCAN is a dielectric-dependent global hybrid on r²SCAN, whose 22.5% of exact exchange is the inverse of r²SCAN's optical permittivity. Each relaxed cell was searched for lower electronic states. A strained one starts from the unstrained structure and magnetic order, so another form may come lower under strain. Dipoles come from the stress less the perfect supercell's, averaged over the defect's own symmetry. Charged formation energies have Kumagai and Oba's correction, with r²SCAN's static permittivity and its slope in the strain. Their dipoles take the band edge's own slope, in place of the program's estimated offset.", "known_error": "Against measurements, and as a share of their mean size, HSE06 missed the volumes of 12 dopants in Si, Ge, GaAs and diamond by 20% on average, the pressure shifts of 16 levels in Si, Ge, GaAs and InP by 19%, and the traceless dipoles of 6 defects in Si and diamond by 26%, with every clear sign right. Most of those levels' shifts are largely the band's own. No other host was checked, and so no oxide or nitride.", "definitions": "Strain and stress are positive in tension. The conventional cell's a lies along x and its b in the plane of x and y, and tensors are listed as xx, yy, zz, yz, xz and xy. The elastic dipole is minus the formation energy's slope in the strain, with the atoms' chemical potentials fixed. The relaxation volume is that energy's slope in the pressure, where 1 Å³ is 6.24 meV/GPa. It's the crystal's change of volume at a fixed number of sites. An atom's listed neighbours are only its nearest, and may leave out bonds that are over about a tenth longer. A charged defect's values depend on where its electrons go, and have the Fermi level tied to the valence band's top unless they name the conduction band. Where a strain splits either edge, dipoles and slopes take its mean, while the series takes the highest valence state and the lowest conduction one. In this host two valleys of the valence band's top are nearly level, so its slope is a blend of theirs. Under biaxial strain the crystal is a film on the named plane with a free face, and under uniaxial stress a bar along the named direction with free sides, both by linear elasticity. Slopes are for the printed orientation under each equivalent plane or direction. The series takes at each sign the one that lowers the energy most, as if the defect could turn. Each charge is oriented and turned by itself, so the difference of two charges' printed slopes needn't be a level's. The values hold only for the printed form and its copies under the host's symmetry. Any form on an unlike site or along an unlike bond wasn't strained, though it can lie close in energy and have slopes of the other sign.", "notes": ["By the search it can also take the charge +2, at which it wasn't strained."], "host_crystal": {"space_group": "P-3m1", "a_b_c_Å": {"HSE06": [3.919, 3.919, 6.139], "DD-r²SCAN": [3.923, 3.923, 6.111], "r²SCAN": [3.935, 3.935, 6.127]}, "volume_per_atom_Å3": {"HSE06": 16.33, "DD-r²SCAN": 16.29, "r²SCAN": 16.43}, "bulk_modulus_GPa": {"HSE06": 117, "DD-r²SCAN": 121, "r²SCAN": 116}, "elastic_constants_in_HSE06_GPa": {"C11": 215, "C12": 127, "C13": 83, "C14": 35, "C24": -35, "C33": 138, "C44": 63, "C56": 35, "C66": 44}, "band_gap_eV": {"HSE06": 5.28, "DD-r²SCAN": 6.05, "r²SCAN": 4.23}, "gap_under_pressure_meV_per_GPa": {"HSE06": 5.2, "DD-r²SCAN": 3.0, "r²SCAN": 1.8}, "dipole_to_add_per_unit_charge_for_the_conduction_band_in_HSE06_eV": [3.6, 3.6, -1.3, 0.0, 0.0, 0.0]}, "states": [{"charge": 1, "net_spin_μB": 0, "structure_in_HSE06": {"point_group_within_0.1_Å": "1", "in_words": "One Al has 4 O at 1.77 to 1.81 Å, and lies 0.67 Å from a site of La, which in the perfect crystal has 7 neighbours at a mean 2.53 Å. One Zr has 6 O at 2.10 to 2.20 Å, and lies 0.29 Å from a site of La, which in the perfect crystal has 7 neighbours at a mean 2.53 Å. The host's other largest moves are O by 0.90 Å, O by 0.52 Å, O by 0.49 Å and O by 0.48 Å.", "nearest_atoms_Å": ["Al -0.96 -0.55 1.37", "Zr 0.96 0.55 -1.35", "O 0.44 0.26 2.09", "O -0.70 -0.40 -0.41", "O -2.57 0.28 1.40", "O -1.03 -2.35 1.42", "O 2.52 -0.42 -0.31", "O 2.50 1.43 -2.50", "O 0.90 2.39 -0.31", "O 0.93 -1.29 -2.52", "O -0.65 1.45 -2.55", "O -1.24 2.08 3.65"]}, "Bader_charges_and_volumes_in_HSE06": "Al +2.55 e and 3.9 Å³; Zr +2.68 e and 10.3 Å³; the perfect host's La +2.13 e and 18.6 Å³; the perfect host's O -1.42 e and 14.8 Å³", "elastic_dipole_eV": {"HSE06": [-19.0, -16.9, 1.2, -1.6, -2.9, -1.9], "DD-r²SCAN": [-22.3, -19.9, -0.2, -1.6, -3.0, -2.0], "r²SCAN": [-21.5, -19.1, 0.5, -1.5, -2.8, -1.9]}, "relaxation_volume_Å3": {"HSE06": -8.4, "DD-r²SCAN": -10.4, "r²SCAN": -9.8}, "relaxation_volume_with_the_Fermi_level_at_the_conduction_band_Å3": {"HSE06": -7.6, "DD-r²SCAN": -9.9, "r²SCAN": -9.5}, "slopes_of_the_formation_energy": {"meV_per_%_of_biaxial_strain": {"(0 0 1)": {"HSE06": 374, "DD-r²SCAN": 419, "r²SCAN": 412}}, "meV_per_%_of_strain_under_uniaxial_stress": {"[1 0 0]": {"HSE06": 66, "DD-r²SCAN": 88, "r²SCAN": 86}, "[1 1 0]": {"HSE06": 67, "DD-r²SCAN": 84, "r²SCAN": 82}, "[0 1 0]": {"HSE06": 58, "DD-r²SCAN": 70, "r²SCAN": 69}}}}, {"charge": -1, "net_spin_μB": 0, "structure_in_HSE06": {"point_group_within_0.1_Å": "m", "in_words": "One Zr has 3 O at 2.05 to 2.08 Å and 2 O at 2.26 to 2.37 Å, and lies 0.48 Å from a site of La, which in the perfect crystal has 7 neighbours at a mean 2.53 Å. One Al has 4 O at 1.77 to 1.82 Å, and lies 0.94 Å from a site of La, which in the perfect crystal has 7 neighbours at a mean 2.53 Å. The host's other largest moves are O by 0.55 Å, O by 0.54 Å, O by 0.54 Å and O by 0.48 Å.", "nearest_atoms_Å": ["Zr 0.00 -1.28 -0.94", "Al 0.00 1.28 0.92", "O 0.00 -0.45 1.28", "O 1.51 2.21 1.12", "O -1.51 2.21 1.12", "O 0.00 0.98 -0.88", "O 1.96 -1.81 -0.61", "O -1.96 -1.81 -0.61", "O 0.00 -2.75 -2.41"]}, "Bader_charges_and_volumes_in_HSE06": "Zr +1.90 e and 16.6 Å³; Al +2.54 e and 3.9 Å³", "elastic_dipole_eV": {"HSE06": [-6.8, -12.3, -0.2, -2.2, 0.0, 0.0], "DD-r²SCAN": [-8.9, -15.1, -2.2, -2.5, 0.0, 0.0], "r²SCAN": [-8.2, -13.8, -2.7, -2.1, 0.0, 0.0]}, "relaxation_volume_Å3": {"HSE06": -5.2, "DD-r²SCAN": -7.6, "r²SCAN": -7.9}, "relaxation_volume_with_the_Fermi_level_at_the_conduction_band_Å3": {"HSE06": -6.0, "DD-r²SCAN": -8.1, "r²SCAN": -8.2}, "slopes_of_the_formation_energy": {"meV_per_%_of_biaxial_strain": {"(0 0 1)": {"HSE06": 189, "DD-r²SCAN": 213, "r²SCAN": 185}}, "meV_per_%_of_strain_under_uniaxial_stress": {"[1 0 0]": {"HSE06": -34, "DD-r²SCAN": -29, "r²SCAN": -27}, "[1 1 0], [0 1 0]": {"HSE06": 65, "DD-r²SCAN": 76, "r²SCAN": 67}}}}], "levels": [{"transition": "(+1/-1)", "above_the_valence_band_eV": {"HSE06": 4.66, "DD-r²SCAN": 5.18, "r²SCAN": 3.89}, "growth_of_its_distance_from_the_valence_band_meV_per_GPa": {"HSE06": 10, "DD-r²SCAN": 8, "r²SCAN": 6}, "growth_of_its_distance_from_the_conduction_band_meV_per_GPa": {"HSE06": -5, "DD-r²SCAN": -5, "r²SCAN": -4}}], "agreement_of_the_methods": "Each of the defect's volumes and slopes has 3 methods. Of the 13 that aren't close to zero, they agree on every sign, and their range is a median 21% of the largest size. They agree on the order of the charges' volumes. With r²SCAN in a supercell of 240 sites with its own shape and k-point, the relaxation volume of the charge +1 is -10.6 Å³ against -9.8, which differs by 5% of the host's volume per atom. Its dipole's components change by up to 0.8 eV and its principal values by 0.9, of at most 22.9. With r²SCAN in a supercell of 240 sites with its own shape and k-point, the relaxation volume of the charge -1 is -7.5 Å³ against -7.9, which differs by 3% of the host's volume per atom. Its dipole's components change by up to 0.6 eV and its principal values by 0.5, of at most 14.2.", "series_in_HSE06": {"hydrostatic_pressure": {"volume_change_%": [-1.5, 0.0, 1.5], "pressure_GPa": [1.81, 0.0, -1.7], "band_gap_eV": [5.284, 5.28, 5.272], "charge_+1": {"change_in_formation_energy_meV": [-104, 0, 73], "the_same_at_the_conduction_band_meV": [-100, 0, 65], "mean_distance_from_Al_to_its_4_nearest_O_Å": [1.795, 1.797, 1.799], "mean_distance_from_Zr_to_its_6_nearest_O_Å": [2.138, 2.141, 2.143]}, "charge_-1": {"change_in_formation_energy_meV": [-79, 0, 42], "mean_distance_from_Zr_to_its_4_nearest_O_Å": [2.108, 2.11, 2.112], "mean_distance_from_Al_to_its_4_nearest_O_Å": [1.788, 1.79, 1.791]}, "(+1/-1)_above_the_valence_band_eV": [4.675, 4.663, 4.647]}, "biaxial_strain_on_(0 0 1)": {"strain_%": [-2.0, -1.0, 0.0, 1.0, 2.0], "stress_GPa": [-5.24, -2.52, 0.0, 2.3, 4.39], "volume_change_per_unit_strain": 0.79, "band_gap_eV": [5.377, 5.353, 5.28, 5.163, 5.05], "rise_of_the_valence_top_beyond_its_mean_slope_meV": [62, 15, 0, 29, 56], "charge_+1": {"change_in_formation_energy_meV": [-816, -392, 0, 364, 645], "the_same_at_the_conduction_band_meV": [-719, -319, 0, 248, 416], "mean_distance_from_Al_to_its_4_nearest_O_Å": [1.785, 1.792, 1.797, 1.802, 1.805], "mean_distance_from_Zr_to_its_6_nearest_O_Å": [2.136, 2.139, 2.141, 2.141, 2.142]}, "charge_-1": {"change_in_formation_energy_meV": [-530, -230, 0, 141, 234], "mean_distance_from_Zr_to_its_4_nearest_O_Å": [2.092, 2.101, 2.11, 2.12, 2.128], "mean_distance_from_Al_to_its_4_nearest_O_Å": [1.778, 1.785, 1.79, 1.795, 1.798]}, "(+1/-1)_above_the_valence_band_eV": [4.805, 4.744, 4.663, 4.551, 4.457]}, "uniaxial_stress_along_[1 0 0]_unless_another_is_named": {"strain_%": [-1.0, 0.0, 1.0], "stress_GPa": [-0.83, 0.0, 0.81], "volume_change_per_unit_strain": 0.13, "band_gap_eV": [5.257, 5.28, 5.249], "rise_of_the_valence_top_beyond_its_mean_slope_meV": [35, 0, 14], "charge_+1": {"direction": ["[1 1 0]", null, "[0 1 0]"], "change_in_formation_energy_meV": [-42, 0, 58], "the_same_at_the_conduction_band_meV": [-65, 0, 27], "mean_distance_from_Al_to_its_4_nearest_O_Å": [1.796, 1.797, 1.797], "mean_distance_from_Zr_to_its_6_nearest_O_Å": [2.14, 2.141, 2.141]}, "charge_-1": {"direction": ["[1 1 0]", null, "[1 0 0]"], "change_in_formation_energy_meV": [-106, 0, -53], "mean_distance_from_Zr_to_its_4_nearest_O_Å": [2.108, 2.11, 2.111], "mean_distance_from_Al_to_its_4_nearest_O_Å": [1.789, 1.79, 1.791]}, "(+1/-1)_above_the_valence_band_eV": [4.631, 4.663, 4.607]}}, "run_times": ["HSE06 relaxation and search for lower states of the perfect supercell, in the DFT code (120 atoms): 48 s on one H200.", "HSE06 relaxation and search for lower states, in the DFT code, 2 runs (120 atoms): 40 to 53 s each on one H100.", "HSE06 relaxations and searches for lower states under strain of the perfect supercell, in the DFT code, 5 runs (120 atoms): 47 to 87 s each on one H200.", "HSE06 relaxations and searches for lower states under strain, in the DFT code, 2 runs (120 atoms): 206 to 277 s each on one H100.", "DD-r²SCAN relaxation and search for lower states of the perfect supercell, in the DFT code (120 atoms): 39 s on one H200.", "DD-r²SCAN relaxation and search for lower states, in the DFT code, 2 runs (120 atoms): 45 to 75 s each on one H100.", "r²SCAN relaxation and search for lower states of the perfect supercell, in the DFT code (120 atoms): 177 s on 8 vCPUs (AMD EPYC).", "r²SCAN relaxation and search for lower states, in the DFT code, 2 runs (120 atoms): 381 to 717 s each on 8 vCPUs (AMD EPYC 9755).", "r²SCAN relaxation and search for lower states of the perfect supercell, in the DFT code (240 atoms): 481 s on 16 vCPUs (AMD EPYC).", "r²SCAN relaxation and search for lower states, in the DFT code, 2 runs (240 atoms): 2,220 to 2,329 s each on 16 vCPUs (Intel Xeon 6975P-C, Intel Xeon Platinum 8488C)."]}